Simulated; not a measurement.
{"formula": "Ag3InGa8Se14", "space_group": "Cm", "property": "effective masses", "method": {"name": "r²SCAN+rVV10 without spin–orbit coupling or phonons, as the bare bands' conductivity masses, averaged over each edge's carriers at 300 K", "program": "The DFT code and BoltzTraP2 26.3.1", "known_error": "In our tests against HSE06 with spin–orbit coupling, r²SCAN's mean masses were 8% off for the electrons of 12 semiconductors and 13% off for the holes of nine, which were mostly too light."}, "notes": ["A carrier's mass is the harmonic mean over directions.", "The distance to the next band is the least at one k-point, among the states within 0.1 eV of the edge.", "Coordinates of k are in the reciprocal axes of the conventional cell.", "The remaining notes are on the crystal's structure and ground state.", "r²SCAN+rVV10 puts Cu's and Ag's filled d levels too high, so such a compound's gap is typically 0.6 to 1.1 eV too narrow, and can close."], "structure": {"cell": {"a": 12.87, "b": 11.66, "c": 9.647, "beta": 115.99}, "sites": [["Ag", "2a", 0, 0, 0], ["Ag", "2a", 0.2051, 0, 0.7884], ["Ag", "2a", 0.4215, 0, 0.5436], ["In", "2a", 0.5525, 0, 0.0316], ["Ga", "4b", 0.109, 0.1666, 0.3664], ["Ga", "4b", 0.2011, 0.3305, 0.7697], ["Ga", "4b", 0.3039, 0.1651, 0.1619], ["Ga", "4b", 0.4055, 0.3293, 0.5651], ["Se", "2a", 0.2037, 0, 0.5094], ["Se", "2a", 0.4219, 0, 0.2768], ["Se", "2a", 0.7744, 0, 0.9237], ["Se", "2a", 0.9845, 0, 0.7104], ["Se", "4b", 0.0044, 0.325, 0.7312], ["Se", "4b", 0.1084, 0.1941, 0.1208], ["Se", "4b", 0.2017, 0.3383, 0.5147], ["Se", "4b", 0.3235, 0.1805, 0.926], ["Se", "4b", 0.404, 0.3386, 0.3123]], "relaxed_in": "r²SCAN+rVV10", "starting_structure": "a guess, made by putting other elements into another crystal's structure, and relaxing or resizing it with learned potentials"}, "values": {"electron_mass_mₑ": 0.58, "electron_masses_by_direction_mₑ": {"at 13° from the normal to the ab plane": 0.47, "along b": 0.56, "at 13° from a": 0.8}, "electron_density_of_states_mass_mₑ": 0.59, "effective_density_of_conduction_states_at_300_K_per_cm3": 1.1e+19, "conduction_bottom_at": "Γ", "distance_to_the_next_conduction_band_eV": 0.42, "hole_mass_mₑ": 1.2, "hole_masses_by_direction_mₑ": {"along [10−1]": 0.45, "at 17° from [101]": 5.3, "along b": 5.9}, "hole_density_of_states_mass_mₑ": 4.3, "effective_density_of_valence_states_at_300_K_per_cm3": 2.3e+20, "valence_top_at": "zone-boundary point k = (0.5, 0.5, 0)", "distance_to_the_next_valence_band_eV": 0.1}, "ground_state": {"method": "r²SCAN+rVV10", "program": "dft", "energy_above_hull_meV_per_atom": 5, "magnetic_order": "none"}, "run_times": {"this_property": ["r²SCAN+rVV10 single point with band energies, 6 runs (26 atoms, 18 k-points): from 29 s (bands at 33 k-points) to 4.5 min (bands at 320 k-points) on 16 vCPUs (AMD EPYC), summing to 17 min.", "BoltzTraP2, band interpolation and Boltzmann transport (26 atoms, 6 bands, 631 irreducible k-points): 13 s on 4 vCPUs (Intel Xeon).", "Together these used 4.5 vCPU-hours."]}}